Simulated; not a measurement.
{"title": "Selective deposition: H₂ [hydrogen] on what Ru(acac)₃ [tris(acetylacetonato)ruthenium] leaves on β-Si₃N₄(0001) with 6.0 OH and 6.0 NH per nm²", "method": "The structures were to be converged with r²SCAN+rVV10 on a slab, in the DFT code, after a search for them with learned potentials.", "no_result": "The surface or the free molecule didn't relax to a sound structure in one electronic state.", "run_times": ["r²SCAN+rVV10 relaxation, with the learned potential PET-MAD choosing the steps, 2 runs (178 atoms): 704 to 1,818 s each on 16 vCPUs (Intel Xeon).", "r²SCAN+rVV10 single point, with a search for lower electronic states (178 atoms): 177 s on 16 vCPUs (AMD EPYC).", "r²SCAN+rVV10 relaxation of a molecule in the DFT code, with the learned potential PET-MAD choosing the steps (2 atoms): 13 s on 8 vCPUs (AMD EPYC).", "r²SCAN+rVV10 single point of a molecule in the DFT code, with a search for lower electronic states (2 atoms): 18 s on 8 vCPUs (AMD EPYC).", "first guesses at the step's saddles with the learned potential PET-MAD and D3(BJ) (180 atoms): 647 s on 16 vCPUs (Intel Xeon).", "searches for saddles and their ends with a learned potential, and not DFT, 3 runs (180 atoms): 21 to 298 s each on one shared H100.", "turning groups about their bonds, with no energies: 5 s on 4 vCPUs (AMD EPYC).", "checks of the proposed structures with the learned potential PET-MAD and D3(BJ) (180 atoms): 828 s on 8 vCPUs (AMD EPYC)."]}